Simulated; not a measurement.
{"film": "amorphous InGaZnO₄ (cooled at 270 K/ps)", "defect": "an added H₂ molecule", "series": "H₂ molecules in amorphous InGaZnO₄ (cooled at 270 K/ps), from site to site", "method": "Plane-wave PAW DFT in our DFT code, at the one k-point (¼, ¼, ¼) and at the film's own fixed lattice. r²SCAN found the structures, with the middle of a smooth cutoff at 330 eV in the searches and then at 540 eV. HSE06, DD-PBE0 and HISS are single points at those structures, at 510 eV. DD-PBE0 has 1/ε∞ = 0.279 of exact exchange, by the film's calculated ε∞, and HISS is a double range-separated hybrid. An even number of electrons was relaxed without spin, and then tested for a lower magnetic state in r²SCAN, but in the hybrids only at saddles with a narrow gap. \"HSE06, relaxed\" is no single point, but has each structure converged again in HSE06. At each charge DFT relaxed starting structures about the site, and for a full shell that stayed there a learned potential proposed more. The lowest form at the site was taken, which needn't be the lowest in the cell. Where hops were searched, it then settled, step by step, into any lower minimum that it reaches with its electrons kept, either over less than 0.2 eV or, if that minimum is no hop away, by a way no higher than its lowest hop. Values are for the settled form unless they say otherwise. Only intact H₂ was searched, and a split pair may lie lower. Its turning is treated as a harmonic vibration, which is crude in a wide void. A hop moves an O or H by over 1.5 Å to another site, or changes what an H is bonded to. It keeps any trapped electrons at every minimum and saddle on its way, and in r²SCAN has a barrier back of at least 0.15 eV. Its barrier is r²SCAN's highest saddle over the start, with no zero-point energy or correction for images. Where it has several, those within 0.1 eV of that one were tested too, and some lower ones, as where its prefactor is large. Its rate adds the waiting time over any of them that lengthens the wait by a quarter or more in some method. An untested one may still be the slowest. A rate is along that one way, and counts no time in any minimum but the start. A hop's end may fall further. A single hop may be undone, so these aren't the activation energies of diffusion. Climbing-image nudged elastic bands (NEBs) ran towards the likeliest neighbouring minima. A saddle was sought at each hump, and any that converged was relaxed down both sides, until saddles, or NEBs with no hump, joined the two ends, or a few rounds had run. The lowest hops found are given, with each sort of end in turn. Rates are from harmonic transition-state theory with quantum modes and no thermal expansion, times Skodje and Truhlar's tunnelling factor for a parabolic barrier. A prefactor is one saddle's rate divided by exp(−barrier/kT), so it includes the zero-point energy, which the barrier leaves out. Every method's rate has r²SCAN's prefactor, in which any other mode within 15 cm⁻¹ of zero counts as 15. The modes are the whole cell's, at the lower cutoff. Structures and charges are r²SCAN's. In, Ga and Zn count as bonded to O within 2.65, 2.35 and 2.5 Å, and to H within 2.45, 2.2 and 2.25. A bond to O is broken or made if it passes that by 0.15 Å on both sides. Coordinates are in Å from the O, the vacant site, the H or the middle of two H.", "film's_making": "The film is modelled by 8 cubic, periodic and stoichiometric cells of 168 atoms, with no surface and no hydrogen of their own. A learned potential cooled each from a melt, at 270 K/ps from 1,900 to 700 K, at no pressure. r²SCAN relaxed the cells to zero pressure, though a cube keeps a shear stress of about 1 GPa, and aged them: it put a vacancy (neutral, and +2) or a proton at each O, or a hydride beside each metal atom, relaxed, undid that and relaxed again, and kept any form that was over 0.04 eV lower with no O–O or metal–metal bond. A wider search can still find lower ones. A sputtered or ALD film isn't made so, and its structure may differ.", "known_errors": "At 34 sites r²SCAN's search was repeated with twice the effort and another seed. Of their 50 lowest barriers, 37 stayed within 0.05 eV. The rest moved by a median of 24%, and three several-fold, mostly as the defect began in another form. At the full cutoff and with opposite finite differences, 12 hops' r²SCAN prefactors moved by 0.08 of a decade (root mean square; 20%), but the harmonic approximation itself wasn't tested. Converged again in cells eight times as large, in r²SCAN at the lower cutoff, 61 barriers moved by 0.10 eV (root mean square; 12% of their mean), and most where the defect rearranges the film widely. Nine more had saddles whose filled level lay over r²SCAN's conduction edge or within 0.3 eV of it, and at least four of those ionised. Even with their electrons kept at the defect, the nine fell by 25% on average (17% in HSE06 at those structures), and two by over 75%. At the same structures, 31 r²SCAN barriers differed in VASP by 0.05 eV (root mean square; 6%). Against the RPA at the same structures, 36 barriers of defects with H were on average 12% lower in r²SCAN, and 7 to 8% in HSE06 and DD-PBE0, while HISS's scattered by 12%. For 24 of bare vacancies, the root mean square difference was 5% in HSE06 and DD-PBE0, 10% in r²SCAN and 14% in HISS.", "lab_check": "We found no measured barrier or rate that is known to be this defect's, so these values are unchecked. Models of films' anneals and transistors' drift that were built on like calculations have missed their tests against measurements.", "cell": {"atoms": "In24 Ga24 Zn24 O96", "side_Å": 12.91, "film's_density_g/cm³": 5.75}, "site": "cell 5, site 120, an O that was chosen beside its cell's widest void", "charges": [{"charge": "0", "start": {"hydrogen_is": "H₂", "hydrogen": [{"nearest_O_Å": 2.139, "other_H_Å": 0.754, "Bader_charge_e": 0.01}, {"nearest_O_Å": 2.423, "other_H_Å": 0.754, "Bader_charge_e": -0.03}]}, "search": "33 relaxations at neighbouring places, 31 NEBs and 30 saddles", "hops": [{"hop": "from H₂ to one H on metal and a hydroxyl", "saddles_on_the_way": 1, "H_moves_Å": [0.95, 0.6], "film's_change": {"furthest_move": "In by 0.29 Å"}, "saddle": {"its_unstable_mode_moves_most": "H", "hydrogen": [{"nearest_O_Å": 1.274, "next_O_Å": 2.63, "between_those_O_Å": 2.95, "nearest_O's_metals": "Ga at 1.86 Å (5 O), Zn at 1.99 Å (4 O), In at 2.31 Å (7 O)", "other_H_Å": 0.968, "Bader_charge_e": 0.39}, {"nearest_O_Å": 2.239, "its_metals": "In at 2.00 Å (5 O)", "other_H_Å": 0.968, "Bader_charge_e": -0.38}], "atoms_within_3.5_Å_of_the_moving_H_xyz": "H 0.00 0.00 0.00; H 0.62 -0.05 0.74; O -0.90 0.13 -0.89; In 0.46 1.73 1.63; Ga -0.34 1.63 -1.85; O -1.57 1.08 1.82; In -2.57 -0.44 0.59; Zn -1.07 -1.52 -1.99; O -0.04 2.87 -0.19; O 0.73 -2.22 -1.94; O -2.35 -2.18 -0.59; O 2.47 1.91 1.00; O 1.91 -2.74 0.90", "imaginary_wavenumber_cm⁻¹": 783}, "end": {"hydrogen_is": "one H on metal and a hydroxyl", "hydrogen": [{"nearest_O_Å": 1.009, "next_O_Å": 2.73, "between_those_O_Å": 2.97, "nearest_O's_metals": "Ga at 1.89 Å (5 O), Zn at 2.03 Å (4 O), In at 2.45 Å (7 O)", "other_H_Å": 1.434, "Bader_charge_e": 0.56}, {"nearest_O_Å": 2.426, "its_metals": "In at 1.83 Å (5 O)", "other_H_Å": 1.434, "Bader_charge_e": -0.44}]}, "end_over_the_start_eV": {"r²SCAN": 0.21, "HSE06": 0.13, "DD-PBE0": 0.12, "HISS": 0.16, "HSE06, relaxed": 0.13}, "barrier_eV": {"r²SCAN": 0.36, "HSE06": 0.37, "DD-PBE0": 0.38, "HISS": 0.45, "HSE06, relaxed": 0.37}, "barrier's_range_across_methods": {"eV": 0.09, "percent_of_their_mean": 23}, "repeats": [{"method": "r²SCAN in VASP 6.6.1, with its usual PAW potentials (In_d, Ga_d, Zn, O and H), at 600 eV and at the same k-point and structures. Where a filled level lies within 0.5 eV of the conduction edge, the lower of a singlet and a triplet is taken. A charged cell's PBEsol start warns of BRMIX, as it begins from neutral atoms.", "barrier_eV": 0.34}], "zero-point_change_eV": -0.02, "rates": {"100 °C": {"prefactor_THz": 4.9, "log10_of_the_rate_per_second": {"r²SCAN": 7.8, "HSE06": 7.7, "DD-PBE0": 7.6, "HISS": 6.6, "HSE06, relaxed": 7.7}, "range_in_decades": 1.2, "H's_rate_over_D's": 2.5}, "250 °C": {"prefactor_THz": 2.6, "log10_of_the_rate_per_second": {"r²SCAN": 8.9, "HSE06": 8.9, "DD-PBE0": 8.8, "HISS": 8.1, "HSE06, relaxed": 8.9}, "range_in_decades": 0.9, "H's_rate_over_D's": 2.2}, "400 °C": {"prefactor_THz": 1.7, "log10_of_the_rate_per_second": {"r²SCAN": 9.5, "HSE06": 9.5, "DD-PBE0": 9.4, "HISS": 8.9, "HSE06, relaxed": 9.5}, "range_in_decades": 0.7, "H's_rate_over_D's": 2.0}}}, {"hop": "from H₂ to one H on metal and a hydroxyl", "saddles_on_the_way": 1, "H_moves_Å": [0.82, 1.17], "film's_change": {"furthest_move": "In by 0.37 Å"}, "saddle": {"its_unstable_mode_moves_most": "H", "hydrogen": [{"nearest_O_Å": 2.257, "its_metals": "In at 2.06 Å (5 O)", "other_H_Å": 1.014, "Bader_charge_e": -0.42}, {"nearest_O_Å": 1.248, "next_O_Å": 2.68, "between_those_O_Å": 2.93, "nearest_O's_metals": "Ga at 1.83 Å (4 O), Zn at 2.00 Å (4 O), Zn at 2.02 Å (4 O)", "other_H_Å": 1.014, "Bader_charge_e": 0.42}], "atoms_within_3.5_Å_of_the_moving_H_xyz": "H 0.00 0.00 0.00; H -0.36 0.94 0.13; O 0.36 -1.20 -0.01; Ga -0.73 -1.82 1.33; Zn 2.25 -1.27 0.64; O -1.02 -0.40 2.45; Zn 0.22 -2.25 -1.74; In -0.85 2.86 0.70; O -0.67 -0.93 -2.84; O 3.09 0.21 -0.21; O 1.94 -0.37 2.41; Ga 0.48 0.77 3.00; O 1.13 3.17 0.08; O -2.43 1.42 -1.89; O -1.98 -2.79 0.43; O 1.89 1.20 -2.68; Ga 0.85 -0.10 -3.39", "imaginary_wavenumber_cm⁻¹": 929}, "end": {"hydrogen_is": "one H on metal and a hydroxyl", "hydrogen": [{"nearest_O_Å": 2.549, "its_metals": "In at 1.83 Å (5 O)", "other_H_Å": 1.601, "Bader_charge_e": -0.46}, {"nearest_O_Å": 0.996, "next_O_Å": 2.73, "between_those_O_Å": 2.93, "nearest_O's_metals": "Ga at 1.86 Å (4 O), Zn at 2.05 Å (4 O), Zn at 2.09 Å (4 O)", "other_H_Å": 1.601, "Bader_charge_e": 0.59}]}, "end_over_the_start_eV": {"r²SCAN": 0.29, "HSE06": 0.25, "DD-PBE0": 0.25, "HISS": 0.3, "HSE06, relaxed": 0.2}, "barrier_eV": {"r²SCAN": 0.49, "HSE06": 0.53, "DD-PBE0": 0.55, "HISS": 0.67, "HSE06, relaxed": 0.53}, "barrier's_range_across_methods": {"eV": 0.19, "percent_of_their_mean": 33}, "zero-point_change_eV": -0.07, "rates": {"100 °C": {"prefactor_THz": 51.0, "log10_of_the_rate_per_second": {"r²SCAN": 7.1, "HSE06": 6.5, "DD-PBE0": 6.2, "HISS": 4.6, "HSE06, relaxed": 6.5}, "range_in_decades": 2.5, "H's_rate_over_D's": 3.5}, "250 °C": {"prefactor_THz": 18.0, "log10_of_the_rate_per_second": {"r²SCAN": 8.6, "HSE06": 8.1, "DD-PBE0": 7.9, "HISS": 6.8, "HSE06, relaxed": 8.1}, "range_in_decades": 1.8, "H's_rate_over_D's": 2.7}, "400 °C": {"prefactor_THz": 9.8, "log10_of_the_rate_per_second": {"r²SCAN": 9.4, "HSE06": 9.0, "DD-PBE0": 8.8, "HISS": 8.0, "HSE06, relaxed": 9.0}, "range_in_decades": 1.4, "H's_rate_over_D's": 2.3}}}, {"hop": "H₂ moves to another place", "saddles_on_the_way": 1, "H_moves_Å": [3.33, 4.2], "film's_change": {"furthest_move": "O by 0.65 Å", "move_over_0.5_Å": "1 O", "bonds_made": "1 Ga–O"}, "saddle": {"its_unstable_mode_moves_most": "H", "hydrogen": [{"nearest_O_Å": 2.088, "its_metals": "Ga at 2.03 Å (4 O)", "other_H_Å": 0.753, "Bader_charge_e": -0.03}, {"nearest_O_Å": 2.006, "its_metals": "Ga at 2.05 Å (4 O)", "other_H_Å": 0.753, "Bader_charge_e": 0.01}], "atoms_within_3.5_Å_of_the_moving_H_xyz": "H 0.00 0.00 0.00; H 0.48 0.51 -0.28; Ga 1.49 -1.24 -0.59; O -1.85 0.36 0.89; O -0.06 -2.15 -0.12; Ga -1.23 1.88 0.08; Zn -1.86 -1.37 -0.04; O 2.57 0.07 0.11; O 0.47 2.51 -0.49; O -1.49 1.20 -1.85; Zn 2.50 1.91 -0.91; O 1.44 -1.69 -2.40; Ga 0.03 2.10 -2.54; O 1.63 1.26 -2.59", "imaginary_wavenumber_cm⁻¹": 240}, "end": {"hydrogen_is": "H₂", "hydrogen": [{"nearest_O_Å": 2.277, "its_metals": "Ga at 2.12 Å (4 O)", "other_H_Å": 0.752, "Bader_charge_e": -0.05}, {"nearest_O_Å": 2.04, "its_metals": "Ga at 2.07 Å (4 O)", "other_H_Å": 0.752, "Bader_charge_e": 0.02}]}, "end_over_the_start_eV": {"r²SCAN": 0.81, "HSE06": 0.78, "DD-PBE0": 0.77, "HISS": 0.8, "HSE06, relaxed": 0.79}, "barrier_eV": {"r²SCAN": 0.98, "HSE06": 0.95, "DD-PBE0": 0.95, "HISS": 1.0, "HSE06, relaxed": 0.96}, "barrier's_range_across_methods": {"eV": 0.05, "percent_of_their_mean": 5}, "zero-point_change_eV": 0.06, "rates": {"100 °C": {"prefactor_THz": 0.26, "log10_of_the_rate_per_second": {"r²SCAN": -1.8, "HSE06": -1.4, "DD-PBE0": -1.4, "HISS": -2.1, "HSE06, relaxed": -1.5}, "range_in_decades": 0.7, "H's_rate_over_D's": 0.9}, "250 °C": {"prefactor_THz": 0.37, "log10_of_the_rate_per_second": {"r²SCAN": 2.1, "HSE06": 2.5, "DD-PBE0": 2.5, "HISS": 2.0, "HSE06, relaxed": 2.4}, "range_in_decades": 0.5, "H's_rate_over_D's": 1.1}, "400 °C": {"prefactor_THz": 0.43, "log10_of_the_rate_per_second": {"r²SCAN": 4.3, "HSE06": 4.5, "DD-PBE0": 4.5, "HISS": 4.2, "HSE06, relaxed": 4.5}, "range_in_decades": 0.4, "H's_rate_over_D's": 1.2}}}]}], "note_on_the_runs": "A run of rough relaxations has up to four, with the time of all and the steps of the longest.", "run_times": ["rough r²SCAN relaxations of a search, in our DFT code, 9 runs (170 atoms): 132 to 658 s each on 8 vCPUs (AMD EPYC).", "rough r²SCAN bands, with their saddles and descents, in our DFT code, 31 runs (170 atoms): 138 to 2,185 s each on 8 vCPUs (AMD EPYC, Intel Xeon).", "r²SCAN saddle search and single point, in our DFT code, 3 runs (170 atoms): 216 to 275 s each on 8 vCPUs (AMD EPYC).", "single points in HSE06, DD-PBE0, HISS, with the search for lower states, in our DFT code, 6 runs (170 atoms): 37 to 56 s each on one H200.", "HSE06 saddle search and single point, in our DFT code, 3 runs (170 atoms): 28 to 37 s each on one H200.", "r²SCAN relaxation and single point, in our DFT code, 3 runs (170 atoms): 179 to 270 s each on 8 vCPUs (AMD EPYC, Intel Xeon).", "HSE06 relaxation and single point, in our DFT code, 3 runs (170 atoms): 28 to 34 s each on one H200.", "the whole cell's rough r²SCAN force constants, by finite differences, in our DFT code, 4 runs (170 atoms): 181 to 442 s each on one H200."]}